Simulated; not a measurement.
{"series": "Cu clusters on Ag(111)", "what_changes": "the number of atoms", "about": "These values are gathered from the members' own records, and the series may have further members that aren't given here. A pair of members is compared in the methods that have both. The methods disagree on it if two put it in opposite orders, each by more than any stated margin, and it's otherwise too close to tell if one is within that margin. Signs are counted likewise. A percentage is null where the mean size is within the margin. Agreement between methods doesn't show that they're right.", "quantities": [{"quantity": "binding of the last atom, against a lone adatom, in eV", "methods_and_checks": ["Slab DFT in our DFT code, on the lowest flat and heaped clusters that a search with learned potentials and DFT found. Each semilocal method relaxed those, and any hybrid's or VASP's values are single points. A positive binding is a gain. One that breaks or much stretches a bond of the slab counts as reacted, and is used only where no other was found, or where most clusters react. A cluster is heaped if an atom sits on top of others, or stands over 1.2 Å above one and clearly further from the slab, so an upright one counts. Any other is called flat, and can be tilted, puckered or even three-dimensional. Either may be a saddle. This method missed our own marks against measurements. In r²SCAN+rVV10, dimers' binding on metals had a median error of 47% (0.09 eV; always guessing the measured median gives 34%), too strong in 6 of 14, with the right sign in 10 of 11 changes over 0.1 eV. Lone atoms' binding, nearly all on metals, had a median error of 26% (0.53 eV; always guessing the measured median gives 15%), too strong in 21 of 26, with the right sign in 48 of 62 changes over 0.1 eV. Whether the flat cluster of six is the lower gave the observed wetting in 50 of 59 pairs, and wrongly said 'wets' in 9 and 'does not wet' in 0, while guessing that metals alone are wetted gets 50. No nitride, silica or passivated face was among these. The search can miss a form's lowest cluster, and the slab, its mesh or a sheet's cell can be too small. A search of twice the effort from another seed, on 25 random pairs whose surface mostly stays intact, ended over 0.1 eV lower for 8 of 129 structures and as much higher for 1 (by at most 1.2 eV, or 11% of that one's binding against free atoms). It found 6 forms that the first hadn't, and missed 3. With a denser mesh (and a metal one layer thicker) or a wider sheet, the binding per atom of 12 clusters of four against free atoms moved by at most 0.09 eV (2%). Heaped less flat moved by at most 0.11 eV (10% of its mean size), but for one case whose new search missed the lowest heap, by 2.0 eV."], "members": [{"member": "2 atoms", "r²SCAN+rVV10": 0.26, "RPBE": 0.2, "PBEsol": 0.27}, {"member": "3 atoms", "r²SCAN+rVV10": 0.62, "RPBE": 0.47, "PBEsol": 0.57}, {"member": "4 atoms", "r²SCAN+rVV10": 0.74, "RPBE": 0.57, "PBEsol": 0.7}, {"member": "5 atoms", "r²SCAN+rVV10": 0.71, "RPBE": 0.55, "PBEsol": 0.68}, {"member": "6 atoms", "r²SCAN+rVV10": 0.71, "RPBE": 0.54, "PBEsol": 0.68}], "agreement": {"margin": 0.05, "all methods": {"on_each_member's_sign": {"agree": 5, "disagree": 0}, "on_each_pair's_order": {"agree": 7, "disagree": 0, "too_close_to_tell": 3}}, "RPBE against r²SCAN+rVV10": {"on_each_member's_sign": {"agree": 5, "disagree": 0}, "on_each_pair's_order": {"agree": 7, "disagree": 0, "too_close_to_tell": 3}, "mean_difference": -0.142, "mean_absolute_difference_as_percent_of_the_mean_size": 23.4, "mean_absolute_difference_in_changes_between_members_as_percent_of_their_mean_size": 22.9}, "PBEsol against r²SCAN+rVV10": {"on_each_member's_sign": {"agree": 5, "disagree": 0}, "on_each_pair's_order": {"agree": 7, "disagree": 0, "too_close_to_tell": 3}, "mean_difference": -0.028, "mean_absolute_difference_as_percent_of_the_mean_size": 5.3, "mean_absolute_difference_in_changes_between_members_as_percent_of_their_mean_size": 12.4}}}, {"quantity": "energy per atom over the bulk metal, in eV", "methods_and_checks": ["Slab DFT in our DFT code, on the lowest flat and heaped clusters that a search with learned potentials and DFT found. Each semilocal method relaxed those, and any hybrid's or VASP's values are single points. A positive binding is a gain. One that breaks or much stretches a bond of the slab counts as reacted, and is used only where no other was found, or where most clusters react. A cluster is heaped if an atom sits on top of others, or stands over 1.2 Å above one and clearly further from the slab, so an upright one counts. Any other is called flat, and can be tilted, puckered or even three-dimensional. Either may be a saddle. This method missed our own marks against measurements. In r²SCAN+rVV10, dimers' binding on metals had a median error of 47% (0.09 eV; always guessing the measured median gives 34%), too strong in 6 of 14, with the right sign in 10 of 11 changes over 0.1 eV. Lone atoms' binding, nearly all on metals, had a median error of 26% (0.53 eV; always guessing the measured median gives 15%), too strong in 21 of 26, with the right sign in 48 of 62 changes over 0.1 eV. Whether the flat cluster of six is the lower gave the observed wetting in 50 of 59 pairs, and wrongly said 'wets' in 9 and 'does not wet' in 0, while guessing that metals alone are wetted gets 50. No nitride, silica or passivated face was among these. The search can miss a form's lowest cluster, and the slab, its mesh or a sheet's cell can be too small. A search of twice the effort from another seed, on 25 random pairs whose surface mostly stays intact, ended over 0.1 eV lower for 8 of 129 structures and as much higher for 1 (by at most 1.2 eV, or 11% of that one's binding against free atoms). It found 6 forms that the first hadn't, and missed 3. With a denser mesh (and a metal one layer thicker) or a wider sheet, the binding per atom of 12 clusters of four against free atoms moved by at most 0.09 eV (2%). Heaped less flat moved by at most 0.11 eV (10% of its mean size), but for one case whose new search missed the lowest heap, by 2.0 eV."], "members": [{"member": "2 atoms", "r²SCAN+rVV10": 1.25, "RPBE": 0.99, "PBEsol": 1.18}, {"member": "3 atoms", "r²SCAN+rVV10": 1.09, "RPBE": 0.87, "PBEsol": 1.04}, {"member": "4 atoms", "r²SCAN+rVV10": 0.98, "RPBE": 0.78, "PBEsol": 0.93}, {"member": "5 atoms", "r²SCAN+rVV10": 0.92, "RPBE": 0.73, "PBEsol": 0.87}, {"member": "6 atoms", "r²SCAN+rVV10": 0.88, "RPBE": 0.7, "PBEsol": 0.84}], "agreement": {"margin": 0.04, "all methods": {"on_each_member's_sign": {"agree": 5, "disagree": 0}, "on_each_pair's_order": {"agree": 9, "disagree": 0, "too_close_to_tell": 1}}, "RPBE against r²SCAN+rVV10": {"on_each_member's_sign": {"agree": 5, "disagree": 0}, "on_each_pair's_order": {"agree": 9, "disagree": 0, "too_close_to_tell": 1}, "mean_difference": -0.21, "mean_absolute_difference_as_percent_of_the_mean_size": 20.5, "mean_absolute_difference_in_changes_between_members_as_percent_of_their_mean_size": 20.9}, "PBEsol against r²SCAN+rVV10": {"on_each_member's_sign": {"agree": 5, "disagree": 0}, "on_each_pair's_order": {"agree": 9, "disagree": 0, "too_close_to_tell": 1}, "mean_difference": -0.052, "mean_absolute_difference_as_percent_of_the_mean_size": 5.1, "mean_absolute_difference_in_changes_between_members_as_percent_of_their_mean_size": 6.6}}}, {"quantity": "heaped less flat, for the whole cluster (positive if flat is lower), in eV", "methods_and_checks": ["Slab DFT in our DFT code, on the lowest flat and heaped clusters that a search with learned potentials and DFT found. Each semilocal method relaxed those, and any hybrid's or VASP's values are single points. A positive binding is a gain. One that breaks or much stretches a bond of the slab counts as reacted, and is used only where no other was found, or where most clusters react. A cluster is heaped if an atom sits on top of others, or stands over 1.2 Å above one and clearly further from the slab, so an upright one counts. Any other is called flat, and can be tilted, puckered or even three-dimensional. Either may be a saddle. This method missed our own marks against measurements. In r²SCAN+rVV10, dimers' binding on metals had a median error of 47% (0.09 eV; always guessing the measured median gives 34%), too strong in 6 of 14, with the right sign in 10 of 11 changes over 0.1 eV. Lone atoms' binding, nearly all on metals, had a median error of 26% (0.53 eV; always guessing the measured median gives 15%), too strong in 21 of 26, with the right sign in 48 of 62 changes over 0.1 eV. Whether the flat cluster of six is the lower gave the observed wetting in 50 of 59 pairs, and wrongly said 'wets' in 9 and 'does not wet' in 0, while guessing that metals alone are wetted gets 50. No nitride, silica or passivated face was among these. The search can miss a form's lowest cluster, and the slab, its mesh or a sheet's cell can be too small. A search of twice the effort from another seed, on 25 random pairs whose surface mostly stays intact, ended over 0.1 eV lower for 8 of 129 structures and as much higher for 1 (by at most 1.2 eV, or 11% of that one's binding against free atoms). It found 6 forms that the first hadn't, and missed 3. With a denser mesh (and a metal one layer thicker) or a wider sheet, the binding per atom of 12 clusters of four against free atoms moved by at most 0.09 eV (2%). Heaped less flat moved by at most 0.11 eV (10% of its mean size), but for one case whose new search missed the lowest heap, by 2.0 eV."], "members": [{"member": "3 atoms", "r²SCAN+rVV10": 0.84, "RPBE": 0.45, "PBEsol": 0.84}, {"member": "4 atoms", "r²SCAN+rVV10": 0.46, "RPBE": 0.18, "PBEsol": 0.44}, {"member": "5 atoms", "r²SCAN+rVV10": 0.3, "RPBE": 0.08, "PBEsol": 0.28}, {"member": "6 atoms", "r²SCAN+rVV10": 0.12, "RPBE": 0.03, "PBEsol": 0.12}], "agreement": {"margin": 0.05, "all methods": {"on_each_member's_sign": {"agree": 3, "disagree": 0, "too_close_to_tell": 1}, "on_each_pair's_order": {"agree": 5, "disagree": 0, "too_close_to_tell": 1}}, "RPBE against r²SCAN+rVV10": {"on_each_member's_sign": {"agree": 3, "disagree": 0, "too_close_to_tell": 1}, "on_each_pair's_order": {"agree": 5, "disagree": 0, "too_close_to_tell": 1}, "mean_difference": -0.245, "mean_absolute_difference_as_percent_of_the_mean_size": 57.0, "mean_absolute_difference_in_changes_between_members_as_percent_of_their_mean_size": 41.4}, "PBEsol against r²SCAN+rVV10": {"on_each_member's_sign": {"agree": 4, "disagree": 0}, "on_each_pair's_order": {"agree": 6, "disagree": 0}, "mean_difference": -0.01, "mean_absolute_difference_as_percent_of_the_mean_size": 2.3, "mean_absolute_difference_in_changes_between_members_as_percent_of_their_mean_size": 3.4}}}]}